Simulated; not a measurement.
{"material": "epitaxial SrTiO₃ on Ge(001), with 4 added O atoms", "what": "A dielectric film's permittivity, and the inverse capacitance of its ideal interface, calculated in r²SCAN+rVV10", "check_against_measurements": "Neither the interface capacitance nor the permittivity was checked against measurements on such a channel. On six capacitors the same method's interface capacitance failed its check, doing worse than guessing. So it is only this model interface's, and shouldn't be taken for a real device's.", "starting_cell": "A slab has 20 Å of the channel, at r²SCAN's lattice from VASP, under 15 Å of the insulator, in a cell of 65 Å² with vacuum on both sides. Hydrogen closes the channel's back, and one of its deep planes is held. The film's crystal is of the Pm-3m type, strained in the plane by +2.9%. The channel's top atoms form rows of dimers, with half a layer of Sr in their troughs, and the film begins and ends with a plane of its alkaline-earth oxide. The interface has no added oxygen, or one O on each atom of a dimer (four a cell), or one within each dimer too (six). Each was started at three shifts. r²SCAN in our DFT code (PAW, 500 eV) relaxed 9 slabs, to 0.04 eV/Å. The lowest sound one with each amount of oxygen is kept. This one is 0.3 eV above the lowest that was kept, in r²SCAN, with oxygen priced where Ge and quartz-like GeO₂ coexist. The runs that made it aren't among those below.", "relaxation": "r²SCAN+rVV10 in our DFT code relaxed that cell again, to 0.01 eV/Å, on r²SCAN's lattice, at which it leaves the channel in slight tension (about 0.6% in Ge), with no spin and with only its lowest 3 Å held. No atom moved more than 0.36 Å. It wasn't searched for unstable modes.", "warnings": ["The channel is only about 2 to 3 nm thick, so it is a quantum well and not a wafer's inversion layer. The inverse capacitance includes the carriers' depth in it, and so depends on its thickness, on their sign and density, and on whether the interface holds them. In many such cells they spread through the whole well.", "The k-mesh is too coarse to resolve the subbands away from Γ, or any other valleys, and there is no spin–orbit coupling. Neither effect was tested."], "definitions": "The permittivity is along the film's normal. For a film of thickness t, 1/C per area is t/(ε ε₀) plus this one interface's inverse capacitance, and a capacitor's other interface adds its own. t counts from an arbitrary plane between the two sides, at the height 27.80 Å in the structure below, and each Å by which that plane is moved into the film adds 11.29/ε m²/F. A negative value only means that the film acts thinner than t. The added oxide thickness is the same quantity in Å of SiO₂. The channel's quantum capacitance is left out, and is a further term in series, which can be far larger.", "with_relaxed_ions": {"method": "r²SCAN+rVV10, on 3×3 k-points with 0.026 eV of Fermi–Dirac smearing. A charged sheet over the film draws in 3×10¹² holes per cm², and the values come from a straight line through the potential's change in the film. The ions relax in its field, at 0 K, with the film free along its normal and in shear but clamped in its plane. Constant forces cancel those that the first relaxation left.", "program": "Our DFT code (PAW, 500 eV)", "known_error": "The inverse capacitance depends on the model by several m²/F. Two of CaF₂ on Si(111), with 20 and 30 Å of Si, differ by 3.2. Four of SiO₂ on Si(001), with different bonding, were nearly 5 apart in a trial, which missed our bar of 2.9. The permittivity's error is unknown here. In thicker, unstrained crystalline films on metals it was a median of 4% from measurements, but four of five above 30 were 18 to 110% too high.", "warnings": ["Some of these results are doubtful; see the notes after them."], "why_null": "The film is too thin or uneven for one permittivity, which varies by 32% in its middle.", "errors_from_the_lines_bend_and_any_leak_alone": {"permittivity": 20.0, "inverse_capacitance_m2_per_F": 0.4}, "static_permittivity": null, "inverse_interface_capacitance_m2_per_F": 9.2, "added_oxide_thickness_A": 3.2, "notes_on_the_results": {"warnings": ["The gate stack's results may be inaccurate because the permittivity varies by 32.2% near the middle of the film. Use a thicker film of one material.", "So high a permittivity rests on a soft mode, and is very sensitive to the lattice and the temperature."]}}, "with_frozen_ions": {"method": "r²SCAN+rVV10, on 3×3 k-points with 0.026 eV of Fermi–Dirac smearing. A charged sheet over the film draws in 3×10¹² holes per cm², and the values come from a straight line through the potential's change in the film. The ions are frozen.", "program": "Our DFT code (PAW, 500 eV)", "known_error": "The inverse capacitance depends on the model by several m²/F. Two of CaF₂ on Si(111), with 20 and 30 Å of Si, differ by 3.2. Four of SiO₂ on Si(001), with different bonding, were nearly 5 apart in a trial, which missed our bar of 2.9. The permittivity's error is unknown here. In thicker, unstrained crystalline films on metals it was 5% too high on average.", "errors_from_the_lines_bend_and_any_leak_alone": {"permittivity": 0.05, "inverse_capacitance_m2_per_F": 0.1}, "electronic_permittivity": 5.45, "inverse_interface_capacitance_m2_per_F": 9.5, "added_oxide_thickness_A": 3.3}, "structure": {"about": "As relaxed above.", "cell_in_the_plane_A": [[8.033, 0.0], [0.0, 8.033]], "symbols": "Ge Ge Ge Ge Ge Ge Ge Ge Ge Ge Ge Ge Ge Ge Ge Ge Ge Ge Ge Ge Ge Ge Ge Ge Ge Ge Ge Ge Ge Ge Ge Ge Ge Ge Ge Ge Ge Ge Ge Ge Ge Ge Ge Ge Ge Ge Ge Ge Ge Ge Ge Ge Ge Ge Ge Ge Ge Ge Ge Ge H H H H H H H H O O O O Sr Sr O O O Sr O Sr Sr Sr Ti Ti O O Ti O Ti O O O O O O O O Sr O Sr Sr Sr Ti Ti O O Ti O Ti O O O O O O O O Sr O Sr Sr Sr Ti Ti O O Ti O Ti O O O O O O O O Sr O Sr Sr Sr", "positions_A": "0.68 4.02 27.10; 0.68 0.00 27.11; 3.33 0.00 27.11; 3.33 4.01 27.10; 0.15 6.03 25.74; 0.14 2.01 25.74; 3.87 6.03 25.75; 3.87 2.01 25.74; 2.01 6.03 24.17; 2.01 2.01 24.17; 6.02 6.03 24.47; 6.02 2.01 24.47; 2.01 4.02 22.81; 2.01 0.00 22.80; 6.02 0.00 23.02; 6.02 4.02 23.02; -0.05 4.02 21.51; -0.05 0.00 21.51; 4.07 0.00 21.51; 4.07 4.02 21.51; -0.04 6.02 20.10; -0.04 2.01 20.10; 4.05 6.02 20.10; 4.05 2.01 20.10; 2.01 6.02 18.73; 2.01 2.01 18.73; 6.02 6.02 18.66; 6.03 2.01 18.66; 2.01 4.02 17.31; 2.01 0.00 17.31; 6.03 0.00 17.26; 6.03 4.02 17.26; 0.01 4.02 15.88; 0.01 0.00 15.88; 4.01 0.00 15.88; 4.01 4.02 15.88; 0.01 6.03 14.47; 0.01 2.01 14.47; 4.01 6.03 14.47; 4.01 2.01 14.47; 2.01 6.03 13.06; 2.01 2.01 13.06; 6.03 6.02 13.07; 6.03 2.01 13.07; 2.01 4.02 11.65; 2.01 0.00 11.65; 6.03 0.00 11.66; 6.03 4.02 11.66; 0.00 4.02 10.26; 0.00 0.00 10.26; 4.02 0.00 10.25; 4.02 4.02 10.26; 0.00 6.02 8.85; 0.00 2.01 8.85; 4.02 6.02 8.85; 4.02 2.01 8.85; 2.01 6.02 7.47; 2.01 2.01 7.47; 6.02 6.02 7.47; 6.02 2.01 7.47; 2.01 4.83 6.50; 2.01 7.22 6.50; 2.01 3.21 6.50; 2.01 0.81 6.50; 6.02 4.83 6.50; 6.02 7.22 6.50; 6.02 0.81 6.50; 6.02 3.21 6.50; -0.38 4.03 28.51; -0.39 -0.01 28.52; 4.40 0.01 28.52; 4.39 4.00 28.52; 6.01 6.02 28.48; 6.03 2.02 28.48; 1.95 5.83 42.29; 2.21 2.06 42.29; -1.81 6.09 42.29; -0.02 4.16 42.06; -2.07 1.81 42.29; -0.14 0.02 42.06; 3.87 4.04 42.06; 3.99 0.14 42.06; 1.93 6.11 40.43; 1.92 2.08 40.43; 2.02 3.97 40.29; 1.99 -0.03 40.50; -2.10 6.10 40.44; 0.04 6.01 40.28; -2.08 2.10 40.44; 0.03 2.03 40.50; -2.03 3.99 40.50; -1.99 -0.04 40.28; 4.05 6.05 40.50; 4.06 1.99 40.28; 2.18 6.07 38.48; 1.95 1.84 38.47; -2.06 5.85 38.46; -0.07 4.08 38.42; -1.83 2.06 38.46; -0.06 0.08 38.42; 3.95 4.10 38.42; 3.93 0.06 38.42; 1.92 6.12 36.56; 1.91 2.10 36.56; 2.01 3.97 36.66; 2.02 -0.05 36.48; -2.10 6.11 36.57; 0.04 6.02 36.65; -2.10 2.10 36.57; 0.04 1.99 36.45; -1.99 3.97 36.44; -2.00 -0.05 36.65; 4.07 6.01 36.47; 4.07 2.01 36.67; 1.98 5.87 34.67; 2.19 2.04 34.67; -1.86 6.07 34.63; -0.05 4.10 34.67; -2.06 1.84 34.63; -0.08 0.06 34.67; 3.93 4.08 34.68; 3.95 0.08 34.68; 1.92 6.09 32.69; 1.93 2.08 32.69; 2.00 3.99 32.69; 2.01 -0.04 32.84; -2.08 6.12 32.71; 0.03 6.02 32.66; -2.09 2.09 32.71; 0.04 2.00 32.83; -2.00 3.96 32.79; -2.00 -0.04 32.61; 4.07 6.02 32.81; 4.06 2.01 32.64; 2.14 6.05 30.85; 1.97 1.88 30.85; -2.04 5.87 30.77; -0.02 4.03 31.01; -1.84 2.03 30.77; 0.04 0.09 31.01; 3.92 4.11 31.01; 3.85 0.02 31.00"}, "run_times": ["r²SCAN+rVV10 relaxation of the stack in our DFT code (142 atoms): 613 s on 16 vCPUs (AMD EPYC).", "r²SCAN+rVV10 gating of the stack with frozen ions in our DFT code (142 atoms): 748 s on 16 vCPUs (AMD EPYC).", "r²SCAN+rVV10 gating of the stack with relaxed ions in our DFT code (142 atoms): 1,882 s on 32 vCPUs (AMD EPYC)."]}